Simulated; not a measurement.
{"title": "An anion takes a neighbour's proton and leaves (the surface: bare amorphous InGaZnO₄; the earlier steps: 2 × HCl; the atom: OH)", "sort": "an anion takes a neighbour's proton and leaves", "series": [{"series": "An anion takes a neighbour's proton and leaves (the earlier steps: 2 × HCl)", "what_changes": "the surface and its site", "here": "bare amorphous InGaZnO₄; OH"}], "method": "The structures were to be converged with r²SCAN+rVV10 on a slab, in VASP 6.6.1, after any search for them with a learned potential.", "no_result": "The step wasn't searched, since no OH of the relaxed surface has OH within 4.8 Å. That is a limit of the search, and doesn't show that the step can't happen.", "run_times": ["search for the lowest product with the learned potential PET-MAD and D3(BJ), 2 runs (95 to 97 atoms): 334 to 365 s each on 16 vCPUs (AMD EPYC).", "r²SCAN+rVV10 relaxation in VASP, with the learned potential PET-MAD choosing the steps, 7 runs (93 to 97 atoms): 710 to 2,133 s each on 32 vCPUs (AMD EPYC, Intel Xeon).", "r²SCAN+rVV10 single point in VASP, after a rough start in RPBE, 6 runs (93 to 97 atoms): 499 to 1,362 s each on 32 vCPUs (AMD EPYC, Intel Xeon).", "r²SCAN+rVV10 relaxation of a molecule in VASP, with the learned potential PET-MAD choosing the steps (2 atoms): 57 s on 8 vCPUs (AMD EPYC).", "r²SCAN+rVV10 single point of a molecule in VASP, after a rough start in RPBE (2 atoms): 91 s on 8 vCPUs (AMD EPYC).", "relaxations with the learned potential PET-MAD and D3(BJ) (97 atoms): 336 s on 8 vCPUs (AMD EPYC)."]}